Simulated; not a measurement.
{"property": "local vibrational modes of a defect", "host": "wurtzite AlN", "formula": "AlN", "defect": "Be on a site of Al paired with Be on a site of Al", "symbol": "Be_Al–Be_Al", "charge": "-1", "space_group_of_the_host": "P6_3mc", "series": ["Local modes of Be on a site of Al paired with another defect, in wurtzite AlN", "Local modes of Be_Al–Be_Al in wurtzite AlN, by charge", "Local modes of Be_Al–Be_Al(-1) across hosts"], "method": "Every value is calculated by DFT, and not measured, in the plane-wave PAW program VASP 6.6.1, and is in the meta-GGA r²SCAN unless it's under another method's name. The cell has 72 sites, on the lattice of r²SCAN in our DFT code, with one mean-value k-point, a cutoff of 500 eV and the PAW files Al, Be and N_GW_new. Its charge has a uniform background, and its forces no correction for that. Each run began with a rough one in PBEsol, from neutral atoms, whose mismatch in charge can set off a BRMIX warning there. The form and spin that it starts from were the lowest at this charge in HSE06, in a search of many sites, shapes and spins in our DFT code, on an earlier build, in which this charge is stable for some Fermi levels. That leaves out states whose carrier spreads into the host's bands. Such a search misses a lower form in about 4% of cases. r²SCAN relaxed that start, and moved each light atom (Be#1 and Be#2) by ±0.02 Å along three axes. The other force constants began as the perfect supercell's in r²SCAN, with guessed springs for new bonds. Those that a local mode needs were then calculated, by further moves along it, until at least 95% of it lay along calculated moves. That analysis is by our own code. To compare methods, the screened hybrid HSE06 and the GGAs PBEsol and RPBE were each set to relax the defect in that cell, and to move it there along the highest of those modes, up to three (only the highest of a degenerate set), allowing for a small change in their shape. All keep that one lattice. Each method's own would change its values. There is no dispersion term, spin–orbit coupling, temperature or zero-point expansion of the lattice.", "lab_check": "For modes of heavier atoms, r²SCAN passed a check against 45 measured lines in semiconductors, with none in an oxide. It found no mode for one. Its harmonic values of the rest were 2.0% off on average and 9% at worst, and its changes between defects in one host were 8% off, with the right sign in 269 of the 270 that were over 3%. HSE06 was about 2% off, and PBEsol and RPBE 3 to 4% too low. Over both H and heavier atoms, 45 isotope shifts were 4.6% off. Most of the measured lines were read in abstracts, reviews and tables, and no mode in a gap of the host's bands was among them.", "known_error": "In 95 defects in oxides, nitrides and other crystals with wide gaps, a cell of about twice this size changed local modes by 0.5% on average and 2.6% at most, but for one that relaxed otherwise. A 2×2×2 k-mesh changed those of about 120 defects by 0.2% on average and 3% at most. Harder PAW files at 950 eV changed 115 defects' modes by 0.5% on average and 7% at most. Moving every atom changed three defects' by at most 0.2%. A mode near a band's edge can count as local in one cell and not in another, and one can be missed if it's weakly localised, above all in a gap, or if it lies mostly on a displaced neighbour. Under 1,000 cm⁻¹ HSE06's values, which come from its forces, are now and then rough. ", "definitions": "A local mode here lies outside the perfect crystal's phonon bands (over 1% above their top, or in a gap and 2.5% clear of them), and has at least 30% of its kinetic energy on the light atoms and their neighbours. The defect's other atoms may have modes of their own, which are given apart, and only where they were calculated and lie over 2% above the bands. The point group is that of the atoms within about 3 Å of the defect, to 0.05 Å. Modes that it makes degenerate are given as one, at their mean, since the cell's shape and its k-points can split them, and can lower the point group too. Wavenumbers are harmonic unless they're called anharmonic, and are for each element's commonest isotope. Whether a mode shows in infrared absorption or Raman scattering isn't calculated. A light atom's force constants and own wavenumbers are with every other atom held, along its three principal axes, and aren't lines of a spectrum. Its quartiles are those of the wavenumbers among which its kinetic energy along that axis is shared once all atoms move. Inside the host's bands these are rough, since they rest mostly on the perfect crystal's force constants, and are no sharp lines. A small v is a vacancy.", "notes": ["PBEsol has no value for a mode that may mix strongly with others in that method, or that it found unstable.", "RPBE has no value for a mode that may mix strongly with others in that method, or that it found unstable."], "structure_in_r²SCAN": {"shape": "One Be lies 0.41 Å from a 4-fold site of Al, with 3 N at 1.71 to 1.73 Å. One Be lies on a 4-fold site of Al, with 4 N at 1.77 to 1.85 Å. Those two atoms are 3.45 Å apart.", "point_group": "Cs", "atoms_Å": {"Be#1": "0.000 0.000 0.000", "Be#2": "-0.003 -1.832 2.928", "N#3": "0.001 -1.697 -0.210", "N#4": "-1.484 0.875 -0.179", "N#5": "1.485 0.873 -0.180", "N#6": "-0.003 -0.092 2.592", "N#7": "-1.508 -2.655 2.331", "N#8": "1.504 -2.657 2.331", "N#9": "-0.003 -1.785 4.774", "Al#10": "3.061 -1.783 2.892", "Al#11": "-1.538 -4.438 2.889"}, "largest_force_left_eV/Å": 0.005}, "electrons_in_r²SCAN": {"net_spin_μB": 1, "moments_in_the_atoms'_spheres_μB": {"N#6": 0.54, "N#9": 0.07}, "least_gap_within_one_spin_at_the_k_point_eV": 1.7, "energies_of_other_net_spins_above_it_unrelaxed_eV": {"3 μB": 5.86}}, "top_of_the_host's_phonon_bands_in_r²SCAN": "898 cm⁻¹, from the force constants of a perfect cell of 160 sites. Those lack the long-range field of the longest longitudinal optical waves, which may lie higher, or in a gap. Without that field a gap among the optical bands can also close, and a mode in it then isn't listed.", "local_modes": [{"r²SCAN_wavenumber_cm⁻¹": 592, "degeneracy": 1, "lies": "in the gap between the host's phonon bands, from 577 to 623 cm⁻¹", "shares_of_its_kinetic_energy": {"Be#2": 0.19, "N#8": 0.07, "Al#10": 0.07, "Al#11": 0.06, "N#7": 0.03}, "moves_for_a_longest_of_1": {"Be#1": "0.21 -0.03 -0.22", "Be#2": "-0.50 -0.86 -0.08", "N#4": "0.03 0.05 -0.24", "N#5": "0.06 -0.03 0.00", "N#6": "-0.07 -0.10 -0.03", "N#7": "-0.24 -0.19 -0.13", "N#8": "-0.43 0.13 0.18", "N#9": "-0.06 -0.08 -0.12", "Al#10": "0.32 0.04 0.12", "Al#11": "0.11 0.32 -0.02"}, "changes_of_bonds_with_those_moves": {"Be#1–N#5": -0.15, "Be#1–N#4": 0.19, "Be#2–N#6": 0.74, "Be#2–N#7": -0.51, "Be#2–N#8": -0.47}, "by_method_cm⁻¹": {"r²SCAN": 592, "HSE06": 594}, "methods'_range_as_%_of_their_mean": 0.3}], "light_atoms_in_r²SCAN": [{"atom": "Be#1", "neighbours_Å": {"N#3": 1.71, "N#5": 1.732, "N#4": 1.732}, "principal_axes": [{"axis": "0.01 -1.00 -0.04", "force_constant_eV/Å²": 14.0, "own_wavenumber_cm⁻¹": 649, "quartiles_cm⁻¹": [540, 690, 730]}, {"axis": "-1.00 -0.01 0.00", "force_constant_eV/Å²": 12.9, "own_wavenumber_cm⁻¹": 625, "quartiles_cm⁻¹": [550, 620, 690]}, {"axis": "0.00 -0.04 1.00", "force_constant_eV/Å²": 6.82, "own_wavenumber_cm⁻¹": 454, "quartiles_cm⁻¹": [350, 430, 480]}]}, {"atom": "Be#2", "neighbours_Å": {"N#6": 1.771, "N#7": 1.816, "N#8": 1.818, "N#9": 1.847}, "principal_axes": [{"axis": "0.00 1.00 0.01", "force_constant_eV/Å²": 11.4, "own_wavenumber_cm⁻¹": 586, "quartiles_cm⁻¹": [530, 590, 630]}, {"axis": "1.00 0.00 0.01", "force_constant_eV/Å²": 9.76, "own_wavenumber_cm⁻¹": 543, "quartiles_cm⁻¹": [510, 540, 560]}, {"axis": "0.01 0.01 -1.00", "force_constant_eV/Å²": 7.59, "own_wavenumber_cm⁻¹": 479, "quartiles_cm⁻¹": [420, 490, 490]}]}], "bonds_by_method_Å": {"mean from Be#1 to N#3, N#5 and N#4": {"r²SCAN": 1.725, "HSE06": 1.72, "PBEsol": 1.724, "RPBE": 1.72}, "mean from Be#2 to N#6, N#7 and N#8": {"r²SCAN": 1.802, "HSE06": 1.8, "PBEsol": 1.783, "RPBE": 1.784}}, "host_crystal": {"primitive_cell_Å": ["3.1071 0.0000 0.0000", "-1.5536 2.6908 0.0000", "0.0000 0.0000 4.9789"], "supercell_matrices": {"72 sites": [[-3, -1, -1], [3, 1, -1], [0, -3, 1]]}}, "run_times": ["r²SCAN relaxation, force constants and local modes, in VASP, in the small cell (72 atoms): 3,280 s on 16 vCPUs (AMD EPYC).", "HSE06 relaxation and displacements, in VASP, in the small cell (72 atoms): 1,182 s on 32 vCPUs (AMD EPYC).", "PBEsol relaxation and displacements, in VASP, in the small cell (72 atoms): 303 s on 16 vCPUs (Intel Xeon).", "RPBE relaxation and displacements, in VASP, in the small cell (72 atoms): 341 s on 16 vCPUs (Intel Xeon).", "r²SCAN single point at another spin, in VASP, in the small cell (72 atoms): 106 s on 16 vCPUs (Intel Xeon)."]}